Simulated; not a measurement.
{"formula": "La2HfCo", "space_group": "Pnma", "property": "plasma frequency and Fermi velocity", "method": {"name": "r²SCAN", "program": "The DFT code and BoltzTraP2 26.3.1", "known_error": "In our tests on 28 metals, its plasma frequencies missed the measured ones by 13% in the median and were mostly too high, most of all in the magnets Fe and FeSn, at 1.7 and 2.6 times the measured."}, "notes": ["BoltzTraP2 interpolated the bands from 4140 irreducible k-points. The sums over the Fermi surface are at 300 K, without spin–orbit coupling. The plasma frequency is Drude's, unscreened. All electrons are taken to have one mean free path λ, which isn't calculated. Correlations that make electrons heavier are left out."], "structure": {"cell": {"a": 6.683, "b": 9.872, "c": 6.312}, "sites": [["La", "8d", 0.1886, 0.0703, 0.1771], ["Hf", "4c", 0.0586, 0.25, 0.6794], ["Co", "4c", 0.3848, 0.25, 0.484]], "relaxed_in": "r²SCAN", "starting_structure": "a guess, made by putting other elements into a known structure and scaling its cell"}, "values": {"plasma_frequency_eV": 1.95, "rms_fermi_velocity_1e5_m_per_s": 1.88, "resistivity_times_mean_free_path_1e-16_ohm_m2": 26.4, "lowest_plasma_frequency_eV": 1.8, "highest_plasma_frequency_eV": 2.17, "resistivity_times_mean_free_path_along_best_axis_1e-16_ohm_m2": 22.5, "resistivity_times_mean_free_path_along_worst_axis_1e-16_ohm_m2": 31.1}, "ground_state": {"method": "r²SCAN", "program": "dft", "energy_above_hull_meV_per_atom": 305, "magnetic_order": "none"}, "notes_on_the_results": {"notes": ["The plasma frequency is 2.17 eV along a, 1.86 along b and 1.80 along c, with a root mean square of 1.95. On their own k-mesh, these sums have 1.07 states per eV and atom at the Fermi level.", "The resistivity times λ is 22.5 × 10⁻¹⁶ Ω m² along a, 27.0 along b and 31.1 along c, with a harmonic mean of 26.4."]}, "run_times": {"this_property": ["r²SCAN single point with band energies, 16 runs (16 atoms, 120 k-points): from 14 s (bands at 45 k-points) to 3.5 min (bands at 770 k-points) on 16 vCPUs, summing to 28 min.", "BoltzTraP2, band interpolation and Boltzmann transport, 5 runs (16 atoms): from 3 s (14 bands, 96 irreducible k-points) to 17 s (14 bands, 1,540 irreducible k-points) on 4 vCPUs (AMD EPYC), summing to 33 s.", "BoltzTraP2, band interpolation and Boltzmann transport (16 atoms, 14 bands, 4,140 irreducible k-points): 78 s on 32 vCPUs (AMD EPYC).", "Together these used 8.1 vCPU-hours."]}}